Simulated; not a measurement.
{"property": "nucleation of a metal on a surface: a small cluster, flat against heaped", "metal": "Ru", "atoms": 6, "substrate": "monolayer WS₂", "series": ["Ru clusters on monolayer WS₂, by the number of atoms", "Clusters of 6 atoms on monolayer WS₂, by the metal", "Clusters of 6 Ru atoms, by the substrate"], "slab": "It's one free-standing layer. Its cell has 48 atoms.", "method": "Plane-wave PAW DFT, with a dipole correction, a 2×2 k-mesh and 0.03 eV of Gaussian smearing, from which the energies are extrapolated to none. r²SCAN+rVV10 (cutoff 450 eV) chose the structures. PBEsol (420 eV) and rev-vdW-DF2 (420 eV) relaxed those again wherever they give a value, with no wider search. Each of these has its own lattice constant. HSE06+D3(BJ) (420 eV) gives single points on r²SCAN+rVV10's structures. In the DFT code each final energy had a search for lower electronic states with collinear spins, which doesn't try every magnetic order. There is no spin–orbit, zero-point or thermal term, and no vibrations were calculated. The free atom is in each method's lowest state, which needn't be the real atom's.", "search": "The learned potentials PET-MAD-S v1.6.0 and PET-OMat-S v1.0.0 (with D3) and a third one relaxed 490 random, grown and altered starts, and any that split or came within 4.3 Å of its periodic image was dropped. r²SCAN+rVV10 at 450 eV on a 1×1 k-mesh shifted off Γ began to relax 21 of their low structures, and went on with 4, of which 2 had the full settings. A potential also chose some of the relaxations' steps, but every structure here ends on DFT's own forces (at most 0.06 eV/Å, or 0.08 in the other relaxed methods).", "definitions": "A cluster is heaped if an atom sits on top of others, or stands over 1.2 Å above one and clearly further from the slab, so an upright one counts. Any other is called flat, and can be tilted, puckered or even three-dimensional. Either may be a saddle. One under which a bond of the slab has parted counts apart, as reacted. Reactions, alloying and defects weren't searched for. But for their difference, the energies are of the lower of flat and heaped, and a positive binding is a gain.", "known_errors": "This method missed our own marks against measurements. In r²SCAN+rVV10, dimers' binding on metals had a median error of 47% (0.09 eV; always guessing the measured median gives 34%), too strong in 6 of 14, with the right sign in 10 of 11 changes over 0.1 eV. Lone atoms' binding, nearly all on metals, had a median error of 26% (0.53 eV; always guessing the measured median gives 15%), too strong in 21 of 26, with the right sign in 48 of 62 changes over 0.1 eV. Whether the flat cluster of six is the lower gave the observed wetting in 50 of 59 pairs, and wrongly said 'wets' in 9 and 'does not wet' in 0, while guessing that metals alone are wetted gets 50. No nitride, silica or passivated face was among these. A search of twice the effort from another seed, on 25 random pairs of this sort, ended over 0.1 eV lower for 8 of 129 structures and as much higher for 1 (by at most 1.2 eV, or 11% of that one's binding against free atoms). It found 6 forms that the first hadn't, and missed 3. With a denser mesh (and a metal one layer thicker) or a wider sheet, the binding per atom of 12 clusters of four against free atoms moved by at most 0.09 eV (2%). Heaped less flat moved by at most 0.11 eV (10% of its mean size), but for one case whose new search missed the lowest heap, by 2.0 eV.", "doubts": ["Some of these results are doubtful; see the notes after them."], "note": "Its flat form's atoms differ in height by 0.9 Å, so that form isn't a level layer.", "energies_eV": {"heaped less flat, for the whole cluster (positive if flat is lower)": {"r²SCAN+rVV10": -2.24, "PBEsol": -1.54, "rev-vdW-DF2": -1.76, "HSE06+D3(BJ)": -2.05}, "binding per atom, against lone adatoms": {"r²SCAN+rVV10": 1.48, "PBEsol": 1.58, "rev-vdW-DF2": 1.61, "HSE06+D3(BJ)": 1.13}, "binding of the last atom, against a lone adatom": {"r²SCAN+rVV10": 2.28, "PBEsol": 2.16, "rev-vdW-DF2": 2.22}, "energy per atom over the bulk metal": {"r²SCAN+rVV10": 2.67, "PBEsol": 2.73, "rev-vdW-DF2": 2.68}, "binding per atom, against free atoms": {"r²SCAN+rVV10": 4.0, "PBEsol": 5.04, "rev-vdW-DF2": 4.48, "HSE06+D3(BJ)": 3.58}, "binding against two clusters, of 4 and 2 atoms": {"r²SCAN+rVV10": 3.4, "PBEsol": 2.77, "rev-vdW-DF2": 3.08, "HSE06+D3(BJ)": 3.17}, "binding against two clusters, of 3 and 3 atoms": {"r²SCAN+rVV10": 4.01, "PBEsol": 2.74, "rev-vdW-DF2": 3.43}}, "agreement_on_the_sign": {"heaped less flat, for the whole cluster (positive if flat is lower)": "all 4 methods agree", "binding per atom, against lone adatoms": "all 4 methods agree"}, "changes_of_form": ["The methods' values for the heaped cluster are of unlike magnetic states, whose atoms' moments sum to 9.4 μB in r²SCAN+rVV10, 3.5 μB in PBEsol, 3.5 μB in rev-vdW-DF2 and 9.6 μB in HSE06+D3(BJ)."], "structures_in_r²SCAN+rVV10": {"surface_cell_ang": [[12.68, 0.0], [6.34, 10.98]], "flat": {"shape": "three-dimensional", "raised_atoms": 0, "distances_between_neighbours_ang": [2.46, 2.48, 2.51, 2.51, 2.52, 2.57, 2.72, 2.74, 2.76], "each_atom's_nearest_in_the_slab_ang": ["S 2.26", "S 2.17, S 2.28, S 2.41", "S 2.27", "S 2.28", "S 2.16, S 2.26, S 2.43", "S 2.16, S 2.26, S 2.42"], "heights_over_the_clean_slab's_highest_atom_but_H_ang": [2.12, 1.26, 2.1, 2.12, 1.25, 1.24], "largest_move_of_a_slab_atom_but_H_ang": 0.18, "bader_charge_e": 1.05, "atoms'_Hirshfeld_moments_muB": [-1.1, -0.7, -0.9, 1.1, 0.2, -0.2], "moment_of_the_cell_muB": -2.0, "highest_filled_and_lowest_empty_level_on_the_mesh_from_the_vacuum_eV": [-4.48, -4.22], "binding_within_the_cluster_lifted_off_and_frozen_eV": 15.25, "binding_of_that_frozen_cluster_to_the_slab_eV": 6.5, "distance_to_its_periodic_image_ang": 8.4, "atoms_from_its_middle_ang": ["Ru -0.79 -1.21 0.44", "Ru -2.89 0.00 -0.42", "Ru -0.63 1.25 0.41", "Ru 1.45 -0.10 0.44", "Ru 1.38 2.52 -0.43", "Ru 1.48 -2.45 -0.44"], "nearest_slab_atoms_ang": ["S -0.16 -1.76 -1.66", "S 1.63 0.76 -1.66", "S -1.47 1.04 -1.68", "S -0.05 3.75 -1.67", "S 3.26 -1.81 -1.69", "S -3.20 -1.89 -1.66", "S -4.75 0.94 -1.64", "S 1.58 -4.54 -1.64", "S 3.15 3.66 -1.64", "W 1.59 -2.72 -3.26", "W 1.57 2.76 -3.25", "W -3.16 0.01 -3.25"]}, "heaped": {"shape": "three-dimensional", "raised_atoms": 3, "distances_between_neighbours_ang": [2.48, 2.48, 2.48, 2.58, 2.58, 2.58, 2.58, 2.58, 2.58, 2.81, 2.81, 2.81], "each_atom's_nearest_in_the_slab_ang": ["S 3.82", "S 3.82", "S 2.19, S 2.36, S 2.36", "S 3.82", "S 2.19, S 2.36, S 2.36", "S 2.19, S 2.36, S 2.36"], "heights_over_the_clean_slab's_highest_atom_but_H_ang": [3.38, 3.38, 1.31, 3.38, 1.31, 1.31], "largest_move_of_a_slab_atom_but_H_ang": 0.17, "bader_charge_e": 0.85, "atoms'_Hirshfeld_moments_muB": [2.4, 2.4, 0.7, 2.4, 0.7, 0.7], "moment_of_the_cell_muB": 10.0, "highest_filled_and_lowest_empty_level_on_the_mesh_from_the_vacuum_eV": [-4.01, -3.49], "binding_within_the_cluster_lifted_off_and_frozen_eV": 18.24, "binding_of_that_frozen_cluster_to_the_slab_eV": 5.75, "distance_to_its_periodic_image_ang": 9.9, "atoms_from_its_middle_ang": ["Ru -1.24 0.71 1.03", "Ru 1.24 0.72 1.03", "Ru 0.00 1.62 -1.03", "Ru 0.00 -1.43 1.03", "Ru 1.40 -0.81 -1.03", "Ru -1.40 -0.81 -1.03"], "nearest_slab_atoms_ang": ["S 0.00 0.00 -2.51", "S -3.21 0.02 -2.30", "S 1.62 2.77 -2.30", "S -1.59 -2.79 -2.30", "S 3.21 0.02 -2.30", "S 1.59 -2.79 -2.30", "S -1.62 2.77 -2.30", "W -1.62 -0.94 -3.94", "W 0.00 1.87 -3.94", "W 1.62 -0.94 -3.94"]}}, "states_in_HSE06+D3(BJ)": {"flat": {"moment_of_the_cell_muB": -2.0, "highest_filled_and_lowest_empty_level_on_the_mesh_from_the_vacuum_eV": [-4.57, -3.82]}, "heaped": {"moment_of_the_cell_muB": 10.0, "highest_filled_and_lowest_empty_level_on_the_mesh_from_the_vacuum_eV": [-4.01, -3.3]}, "clean slab": {"band_edges_from_the_vacuum_on_a_3x3_mesh_through_Gamma_eV": [-6.12, -3.79]}, "D3's_part_of_heaped_less_flat_which_can_jump_with_coordination_eV": 0.72}, "lone_adatom": {"binding_against_the_free_atom_eV": {"r²SCAN+rVV10": 2.52, "PBEsol": 3.46, "rev-vdW-DF2": 2.87, "HSE06+D3(BJ)": 2.45}, "in_r²SCAN+rVV10": {"each_atom's_nearest_in_the_slab_ang": ["S 2.26, S 2.26, S 2.26"], "heights_over_the_clean_slab's_highest_atom_but_H_ang": [1.21], "largest_move_of_a_slab_atom_but_H_ang": 0.14, "bader_charge_e": 0.38, "atoms'_Hirshfeld_moments_muB": [1.4], "moment_of_the_cell_muB": 2.0, "highest_filled_and_lowest_empty_level_on_the_mesh_from_the_vacuum_eV": [-4.84, -4.11]}}, "free_atom's_unpaired_electrons": {"r²SCAN+rVV10": 4.0, "PBEsol": 4.0, "rev-vdW-DF2": 4.0, "HSE06+D3(BJ)": 4.0}, "bulk_metal_cohesive_energy_eV": {"r²SCAN+rVV10": 6.67, "PBEsol": 7.77, "rev-vdW-DF2": 7.16}, "clean_slab_in_r²SCAN+rVV10": {"band_edges_from_the_vacuum_on_a_3x3_mesh_through_Gamma_eV": [-5.95, -3.98]}, "other_runs": "Those of the lone adatom, the clean slab and the other references are in this pair's record of two atoms, and each smaller cluster's in its own.", "notes_on_the_results": {"doubts": ["With 2 Ru a reacted structure lies lower in r²SCAN+rVV10, so the intact ones that the energies use are only metastable.", "The program questioned the state or energy of the flat cluster in HSE06+D3(BJ) (dispersion_reference_change)."]}, "run_times": ["relaxations with a learned potential, and not DFT, 5 runs (54 atoms): 1 to 25 s each on one shared H100.", "search for a cluster's structures on the learned potential PET-MAD-S v1.6.0 (54 atoms): 207 s on 8 vCPUs (AMD EPYC).", "search for a cluster's structures on the learned potential PET-OMat-S v1.0.0 (54 atoms): 176 s on 8 vCPUs (AMD EPYC).", "r²SCAN+rVV10 points of a first look at a cluster, in the DFT code, 11 runs (54 atoms): 156 to 844 s each on 8 vCPUs (AMD EPYC, Intel Xeon).", "r²SCAN+rVV10 points of a first look at a cluster (first steps chosen on PET-MAD-S v1.6.0, corrected to them), in the DFT code, 6 runs (54 atoms): 237 to 698 s each on 8 vCPUs (AMD EPYC, Intel Xeon).", "r²SCAN+rVV10 points of a first look at a cluster (first steps chosen on PET-OMat-S v1.0.0, corrected to them), in the DFT code, 4 runs (54 atoms): 231 to 383 s each on 8 vCPUs (AMD EPYC).", "r²SCAN+rVV10 points that relax a cluster, in the DFT code (54 atoms): 147 s on 8 vCPUs (AMD EPYC).", "r²SCAN+rVV10 points that relax a cluster (first steps chosen on PET-OMat-S v1.0.0, corrected to them), in the DFT code, 2 runs (54 atoms): 177 to 337 s each on 8 vCPUs (Intel Xeon).", "r²SCAN+rVV10 points that relax a cluster (first steps chosen on PET-MAD-S v1.6.0, corrected to them), in the DFT code (54 atoms): 622 s on 8 vCPUs (Intel Xeon).", "r²SCAN+rVV10 points that relax a cluster, with the search for lower states (first steps chosen on PET-OMat-S v1.0.0, corrected to them), in the DFT code, 2 runs (54 atoms): 1,656 to 1,997 s each on 16 vCPUs (Intel Xeon).", "PBEsol points that relax a cluster, with the search for lower states (first steps chosen on PET-OMat-S v1.0.0, corrected to them), in the DFT code, 2 runs (54 atoms): 359 to 806 s each on 16 vCPUs (Intel Xeon).", "rev-vdW-DF2 points that relax a cluster, with the search for lower states (first steps chosen on PET-OMat-S v1.0.0, corrected to them), in the DFT code, 2 runs (54 atoms): 516 to 698 s each on 16 vCPUs (Intel Xeon).", "HSE06+D3(BJ) single point of a cluster on its slab, with the search for lower states, in the DFT code, 2 runs (54 atoms): 7,088 to 19,595 s each on 32 vCPUs (Intel Xeon).", "r²SCAN+rVV10 single points of a cluster lifted off its slab, with the search for lower states, in the DFT code, 2 runs (6 atoms): 669 to 1,018 s each on 8 vCPUs (AMD EPYC, Intel Xeon)."]}